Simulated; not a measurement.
{"series": "Ir clusters on Si(110), with one H on each top Si atom", "what_changes": "the number of atoms", "about": "These values are gathered from the members' own records, and the series may have further members that aren't given here. A pair of members is compared in the methods that have both. The methods disagree on it if two put it in opposite orders, each by more than any stated margin, and it's otherwise too close to tell if one is within that margin. Signs are counted likewise. A percentage is null where the mean size is within the margin. Agreement between methods doesn't show that they're right.", "quantities": [{"quantity": "energy per atom over the bulk metal, in eV", "methods_and_checks": ["Slab DFT in our DFT code, on the lowest flat and heaped clusters that a search with learned potentials and DFT found. Each semilocal method relaxed those, and any hybrid's or VASP's values are single points. A positive binding is a gain. One that breaks or much stretches a bond of the slab counts as reacted, and is used only where no other was found, or where most clusters react. A cluster is heaped if an atom sits on top of others, or stands over 1.2 Å above one and clearly further from the slab, so an upright one counts. Any other is called flat, and can be tilted, puckered or even three-dimensional. Either may be a saddle. This method missed our own marks against measurements. In r²SCAN+rVV10, dimers' binding on metals had a median error of 47% (0.09 eV; always guessing the measured median gives 34%), too strong in 6 of 14, with the right sign in 10 of 11 changes over 0.1 eV. Lone atoms' binding, nearly all on metals, had a median error of 26% (0.53 eV; always guessing the measured median gives 15%), too strong in 21 of 26, with the right sign in 48 of 62 changes over 0.1 eV. Whether the flat cluster of six is the lower gave the observed wetting in 50 of 59 pairs, and wrongly said 'wets' in 9 and 'does not wet' in 0, while guessing that metals alone are wetted gets 50. No nitride, silica or passivated face was among these. The search can miss a form's lowest cluster, and the slab, its mesh or a sheet's cell can be too small. A search of twice the effort from another seed, on 25 random pairs whose surface mostly stays intact, ended over 0.1 eV lower for 8 of 129 structures and as much higher for 1 (by at most 1.2 eV, or 11% of that one's binding against free atoms). It found 6 forms that the first hadn't, and missed 3. With a denser mesh (and a metal one layer thicker) or a wider sheet, the binding per atom of 12 clusters of four against free atoms moved by at most 0.09 eV (2%). Heaped less flat moved by at most 0.11 eV (10% of its mean size), but for one case whose new search missed the lowest heap, by 2.0 eV."], "members": [{"member": "2 atoms", "note": "The surface reacts, and a lower structure may well have been missed.", "r²SCAN+rVV10": 1.29, "PBEsol": 0.9, "rev-vdW-DF2": 1.33}, {"member": "3 atoms", "note": "The surface reacts, and a lower structure may well have been missed.", "r²SCAN+rVV10": 1.09, "PBEsol": 0.74, "rev-vdW-DF2": 1.04}], "agreement": {"margin": 0.04, "all methods": {"on_each_member's_sign": {"agree": 2, "disagree": 0}, "on_each_pair's_order": {"agree": 1, "disagree": 0}}, "PBEsol against r²SCAN+rVV10": {"on_each_member's_sign": {"agree": 2, "disagree": 0}, "on_each_pair's_order": {"agree": 1, "disagree": 0}, "mean_difference": -0.37, "mean_absolute_difference_as_percent_of_the_mean_size": 31.1, "mean_absolute_difference_in_changes_between_members_as_percent_of_their_mean_size": 20.0}, "rev-vdW-DF2 against r²SCAN+rVV10": {"on_each_member's_sign": {"agree": 2, "disagree": 0}, "on_each_pair's_order": {"agree": 1, "disagree": 0}, "mean_difference": -0.005, "mean_absolute_difference_as_percent_of_the_mean_size": 3.8, "mean_absolute_difference_in_changes_between_members_as_percent_of_their_mean_size": 45.0}}}]}